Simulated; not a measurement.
{"material": "C2/c VS₄(11-1) on P6₃/mmc BaAgSb(11-20)", "family": "junctions of semiconductors and insulators", "design": {"substrate": "BaAgSb", "film": "VS4", "fit": 1}, "method": "One abrupt interface between two stoichiometric slabs in vacuum, at 0 K, with the film strained to the substrate. Indices are on the axes of each space group's standard setting. Each crystal was relaxed beforehand in r²SCAN+rVV10 in VASP. The learned potential PET-MAD ranked its faces and endings, and with D3 chose the arrangement, and but for magnetic metals and some other magnets set the film's thinning and inner displacements and each slab's far face, which DFT holds as they are. r²SCAN+rVV10 in our DFT code (PAW, 480 eV, dipole correction) relaxed up to 6 Å on each side of the interface, and the same atoms of each slab alone, for up to three pairs of endings. The values are those of the pair with the highest work of separation less the cost of its two cuts, which is the potential's less what the bare slabs gain in DFT. Band edges are those of the unstrained bulk crystals in HSE06, plus any spin–orbit shift from r²SCAN in VASP, lined up by the atoms' potentials in each slab's middle, and followed to the interface along any field there.", "check_against_measurements": {"summary": "The valence offsets were compared with published measurements on 103 pairs, whatever face was measured, and the conduction offsets on 40, many of them derived from measured gaps. They were 0.91 and 0.93 eV off (root mean square). Half of the valence offsets were within 0.38 eV, but 19 missed by over 1 eV, and the worst by 3.9 eV. Sorted afterwards, those with a face that is said to be made neutral by a partly filled plane, or with a warning of a field, did no better than predicting no change, and those with a gap of over 6 eV were about 1.2 eV off. The work and the dipole are unchecked. About a fifth of the library was added after this comparison: most of its magnets, ordered alloys and semimetals, every crystal of over 24 atoms, and those with Pr, Nd or a noble gas.", "properties": {"valence offset": {"bar": "missed, with a mean error in a change of 0.92 eV, against a bar of 0.35 and 1.76 for predicting no change", "least_change_taken_as_resolved": "0.95 eV"}, "conduction offset": {"bar": "missed, with a mean error in a change of 0.70 eV, against a bar of 0.35 and 1.42 for predicting no change", "least_change_taken_as_resolved": "0.95 eV"}}}, "warnings": ["Nothing tests how far the two crystals would react in time, or whether this interface could be grown. Other faces, endings or oxygen contents can give very different values."], "caution": "Some of these results are doubtful; see the notes after them.", "substrate": {"formula": "BaAgSb", "space_group": "P6_3/mmc", "lattice_lengths_A": [4.844, 4.844, 9.208], "face": "(11-20)", "cells_in_the_ending": 1, "outer_planes_before_relaxing": "Ba₂Ag₂Sb₂, Ba₂Ag₂Sb₂ at 2.4 Å", "on_the_relaxed_bare_face": "each element's outermost atom lies at a depth of 0.0 Å for Sb, 0.2 Å for Ba and 0.4 Å for Ag", "hse06_gap_eV": 0.35, "r2scan_rvv10_gap_without_spin_orbit_coupling_eV": 0.26, "spin_orbit_coupling_included": true, "bare_ionisation_energy_eV": 3.38, "bare_electron_affinity_eV": 3.02}, "film": {"formula": "VS4", "space_group": "C2/c", "lattice_lengths_A": [12.632, 10.431, 6.786], "face": "(11-1)", "cells_in_the_ending": 1, "outer_planes_before_relaxing": "S₃, S₂ at 0.6 Å, S₃ at 1.1 Å, V₄ at 1.9 Å", "on_the_relaxed_bare_face": "each element's outermost atom lies at a depth of 0.0 Å for S and 1.8 Å for V", "note": "The lattice lengths are the unstrained crystal's, and the bare levels the strained film's.", "hse06_gap_eV": 1.56, "r2scan_rvv10_gap_without_spin_orbit_coupling_eV": 1.04, "spin_orbit_coupling_included": false, "bare_ionisation_energy_eV": 5.44, "bare_electron_affinity_eV": 3.88}, "fit": "1 cell of VS₄(11-1) on 1 of BaAgSb(11-20), with [1-10] along [1-100], in 77.3 Å² and 140 atoms; the film is strained by +4.5% and +0.1% in the plane and −0.7% along its normal", "values": {"valence_offset_eV": -0.94, "conduction_offset_eV": 0.26, "work_of_separation_J_per_m2": 0.67, "shortest_distance_across_A": 2.42, "interface_dipole_eV": 1.12, "alignment": "straddling (type I), with the lower conduction edge in BaAgSb and the higher valence edge in BaAgSb"}, "standard_errors": {}, "definitions": {"valence_offset_eV": "The film's valence edge less the substrate's.", "conduction_offset_eV": "The film's conduction edge less the substrate's.", "work_of_separation_J_per_m2": "The energy to part the interface into two relaxed slabs, with the film still strained.", "shortest_distance_across_A": "The shortest distance between an atom of the substrate and one of the film.", "interface_dipole_eV": "How far joining raises the film's levels against the substrate's, from where a common vacuum level puts them."}, "search": ["the learned potential PET-MAD, with D3's dispersion, relaxed 32 placings, and has a work of separation of 0.76 J/m² for this one", "BaAgSb ends, before relaxing and in one cell of its face, in Ba₂Ag₂Sb₂, Ba₂Ag₂Sb₂ at 2.4 Å", "VS₄ ends, before relaxing and in one cell of its face, in S₃, S₂ at 0.6 Å, S₃ at 1.1 Å, V₄ at 1.9 Å"], "other_endings": [], "bonding": "shortest distance across 2.42 Å (S–Ag, the film's atom first); contacts within 1.17 times their covalent radii and 0.7 Å of both atoms' shortest: S–Ag 1.3 per nm² at 2.42 Å, S–Ba 9.1 per nm² at 2.98–3.56 Å", "structure": {"cell_A": [[8.39, 0.0, 0.0], [0.0, 9.208, 0.0], [0.0, 0.0, 57.6]], "symbols": "Ba Ba Ag Ag Sb Sb Ba Ba Ag Ag Sb Sb Ba Ba Ag Ag Sb Sb Ba Ba Ag Ag Sb Sb Ba Ba Ag Ag Sb Sb Ba Ba Ag Ag Sb Sb Ba Ba Ag Ag Sb Sb Ba Ba Ag Ag Sb Sb Ba Ba Ag Ag Sb Sb Ba Ba Ag Ag Sb Sb S S S S S S S S V V V V S S S S S S S S S S S S S S S S V V V V S S S S S S S S S S S S S S S S V V V V S S S S S S S S S S S S S S S S V V V V S S S S S S S S", "substrate_atoms": 60, "positions_from_the_learned_potential_A": [[4.2, 9.21, 6.7], [4.19, 4.61, 6.7], [1.06, 2.3, 6.96], [7.33, 6.89, 6.96], [1.6, 6.9, 6.52], [6.8, 2.31, 6.52], [8.39, 9.21, 9.05], [8.39, 4.6, 9.06], [5.69, 2.3, 9.05], [2.7, 6.91, 9.05], [5.54, 6.91, 9.04], [2.85, 2.3, 9.04], [4.2, 0.0, 11.49], [4.2, 4.6, 11.49], [1.4, 2.3, 11.49], [6.99, 6.91, 11.49], [1.4, 6.91, 11.49], [6.99, 2.3, 11.49], [8.39, 0.0, 13.91], [8.39, 4.6, 13.91], [5.59, 2.3, 13.91], [2.8, 6.91, 13.91], [5.59, 6.91, 13.91], [2.8, 2.3, 13.91], [4.2, 0.0, 16.33], [4.2, 4.6, 16.33], [1.4, 2.3, 16.33], [6.99, 6.91, 16.33], [1.4, 6.91, 16.33], [6.99, 2.3, 16.33], [8.39, 0.0, 18.75], [8.39, 4.6, 18.75], [5.59, 2.3, 18.75], [2.8, 6.91, 18.75], [5.59, 6.91, 18.75], [2.8, 2.3, 18.75], [4.2, 0.0, 21.17], [4.2, 4.6, 21.17], [1.4, 2.3, 21.17], [6.99, 6.91, 21.17], [1.4, 6.91, 21.17], [6.99, 2.3, 21.17], [8.39, 0.0, 23.6], [8.39, 4.6, 23.6], [5.59, 2.3, 23.6], [2.8, 6.91, 23.6], [5.59, 6.91, 23.6], [2.8, 2.3, 23.6], [4.18, 9.2, 26.06], [4.18, 4.61, 26.09], [1.42, 2.29, 26.05], [7.04, 6.92, 25.95], [1.41, 6.92, 25.97], [7.03, 2.31, 26.02], [8.24, 0.03, 28.67], [0.15, 4.75, 28.68], [5.32, 2.28, 28.19], [3.03, 7.0, 28.28], [5.72, 6.86, 28.3], [2.63, 2.28, 28.49], [0.04, 1.62, 51.08], [1.81, 4.39, 51.08], [4.37, 6.43, 51.05], [3.25, 3.09, 50.5], [5.31, 0.41, 50.48], [7.33, 2.95, 50.02], [2.94, 7.4, 49.99], [7.67, 7.43, 49.94], [7.34, 0.5, 49.22], [1.23, 2.98, 49.24], [3.13, 5.11, 49.22], [5.39, 7.6, 49.2], [5.07, 0.67, 48.48], [1.41, 0.69, 48.45], [5.43, 5.15, 48.42], [7.42, 7.69, 47.95], [1.1, 4.98, 47.94], [0.0, 1.69, 47.39], [2.57, 3.68, 47.39], [4.31, 6.46, 47.37], [1.72, 7.42, 45.59], [3.49, 1.04, 45.56], [6.06, 2.99, 45.57], [4.92, 8.9, 45.03], [7.03, 6.2, 45.03], [0.63, 8.79, 44.56], [4.66, 4.02, 44.53], [1.0, 4.05, 44.44], [0.64, 6.34, 43.73], [2.9, 8.8, 43.74], [4.84, 1.73, 43.73], [7.1, 4.2, 43.74], [6.74, 6.49, 43.04], [3.08, 6.51, 42.94], [7.12, 1.74, 42.91], [0.71, 4.33, 42.45], [2.83, 1.63, 42.44], [1.69, 7.54, 41.91], [4.26, 0.28, 41.91], [6.03, 3.12, 41.89], [3.56, 4.08, 40.0], [5.32, 6.91, 39.97], [7.9, 8.86, 39.98], [6.76, 5.56, 39.44], [0.47, 2.87, 39.44], [2.47, 5.46, 38.98], [6.5, 0.69, 38.95], [2.83, 0.71, 38.85], [2.48, 3.0, 38.15], [4.74, 5.46, 38.16], [6.67, 7.61, 38.14], [0.55, 0.86, 38.15], [0.19, 3.16, 37.46], [4.92, 3.17, 37.36], [0.57, 7.61, 37.32], [2.55, 0.99, 36.87], [4.66, 7.5, 36.85], [3.53, 4.21, 36.32], [6.09, 6.15, 36.33], [7.87, 8.99, 36.31], [5.29, 0.7, 34.46], [6.95, 3.47, 34.48], [1.11, 5.54, 34.27], [0.07, 2.17, 33.99], [2.22, 8.63, 34.05], [4.16, 2.01, 33.41], [8.14, 6.41, 33.04], [4.37, 6.48, 33.39], [4.16, 8.75, 32.65], [6.46, 2.01, 32.66], [8.36, 4.06, 32.6], [2.18, 6.81, 32.43], [1.91, 9.11, 32.09], [6.62, 8.94, 31.88], [1.89, 4.46, 31.54], [4.26, 6.75, 31.37], [6.39, 3.96, 31.26], [5.22, 0.74, 30.78], [7.85, 2.56, 30.83], [1.4, 7.13, 30.09]], "relaxed_positions_A": [[4.2, 9.21, 6.7], [4.19, 4.61, 6.7], [1.06, 2.3, 6.96], [7.33, 6.89, 6.96], [1.6, 6.9, 6.52], [6.8, 2.31, 6.52], [8.39, 9.21, 9.05], [8.39, 4.6, 9.06], [5.69, 2.3, 9.05], [2.7, 6.91, 9.05], [5.54, 6.91, 9.04], [2.85, 2.3, 9.04], [4.2, 0.0, 11.49], [4.2, 4.6, 11.49], [1.4, 2.3, 11.49], [6.99, 6.91, 11.49], [1.4, 6.91, 11.49], [6.99, 2.3, 11.49], [8.39, 0.0, 13.91], [8.39, 4.6, 13.91], [5.59, 2.3, 13.91], [2.8, 6.91, 13.91], [5.59, 6.91, 13.91], [2.8, 2.3, 13.91], [4.2, 0.0, 16.33], [4.2, 4.6, 16.33], [1.4, 2.3, 16.33], [6.99, 6.91, 16.33], [1.4, 6.91, 16.33], [6.99, 2.3, 16.33], [8.39, 0.0, 18.75], [8.39, 4.6, 18.75], [5.59, 2.3, 18.75], [2.8, 6.91, 18.75], [5.59, 6.91, 18.75], [2.8, 2.3, 18.75], [4.2, 0.0, 21.17], [4.2, 4.6, 21.17], [1.4, 2.3, 21.17], [6.99, 6.91, 21.17], [1.4, 6.91, 21.17], [6.99, 2.3, 21.17], [8.39, 0.0, 23.6], [8.39, 4.6, 23.6], [5.59, 2.3, 23.6], [2.8, 6.91, 23.6], [5.59, 6.91, 23.6], [2.8, 2.3, 23.6], [4.19, 9.25, 26.01], [4.14, 4.55, 26.06], [1.38, 2.29, 26.03], [7.11, 6.92, 25.92], [1.43, 6.94, 25.96], [7.01, 2.33, 26.03], [8.21, 0.04, 28.69], [0.14, 4.68, 28.64], [5.35, 2.33, 28.27], [3.01, 7.03, 28.31], [5.65, 6.84, 28.19], [2.65, 2.18, 28.45], [-0.04, 1.57, 51.08], [1.74, 4.35, 51.08], [4.3, 6.39, 51.05], [3.18, 3.05, 50.5], [5.24, 0.37, 50.48], [7.25, 2.91, 50.02], [2.87, 7.36, 49.99], [7.59, 7.39, 49.94], [7.27, 0.46, 49.22], [1.15, 2.93, 49.24], [3.06, 5.06, 49.22], [5.32, 7.56, 49.2], [5.0, 0.63, 48.48], [1.33, 0.64, 48.45], [5.36, 5.1, 48.42], [7.35, 7.65, 47.95], [1.02, 4.93, 47.94], [-0.07, 1.65, 47.39], [2.5, 3.64, 47.39], [4.23, 6.41, 47.37], [1.64, 7.38, 45.59], [3.41, 1.0, 45.56], [5.98, 2.95, 45.57], [4.84, 8.86, 45.03], [6.95, 6.16, 45.03], [0.55, 8.75, 44.56], [4.59, 3.98, 44.53], [0.92, 4.01, 44.44], [0.57, 6.29, 43.73], [2.83, 8.76, 43.74], [4.76, 1.69, 43.73], [7.03, 4.16, 43.74], [6.67, 6.45, 43.04], [3.0, 6.47, 42.94], [7.04, 1.7, 42.91], [0.64, 4.29, 42.45], [2.75, 1.59, 42.44], [1.61, 7.5, 41.91], [4.18, 0.24, 41.91], [5.96, 3.08, 41.89], [3.48, 4.04, 40.0], [5.25, 6.87, 39.98], [7.82, 8.82, 39.98], [6.68, 5.52, 39.44], [0.4, 2.82, 39.44], [2.39, 5.41, 38.98], [6.43, 0.64, 38.95], [2.76, 0.67, 38.86], [2.4, 2.96, 38.15], [4.67, 5.42, 38.16], [6.6, 7.56, 38.14], [0.48, 0.82, 38.15], [0.12, 3.12, 37.46], [4.84, 3.13, 37.36], [0.49, 7.57, 37.33], [2.48, 0.95, 36.87], [4.59, 7.46, 36.85], [3.45, 4.17, 36.32], [6.02, 6.11, 36.33], [7.8, 8.95, 36.31], [5.26, 0.71, 34.41], [6.96, 3.49, 34.42], [1.15, 5.52, 34.21], [0.04, 2.16, 33.95], [2.2, 8.64, 33.96], [4.15, 2.01, 33.34], [8.16, 6.41, 33.03], [4.39, 6.48, 33.31], [4.16, 8.75, 32.59], [6.45, 2.0, 32.62], [8.39, 4.05, 32.55], [2.19, 6.8, 32.37], [1.92, 9.09, 32.0], [6.62, 8.91, 31.86], [1.92, 4.42, 31.49], [4.27, 6.75, 31.29], [6.42, 3.93, 31.17], [5.25, 0.73, 30.72], [7.89, 2.52, 30.8], [1.32, 7.06, 30.04]], "largest_force_eV_per_A": 0.023}, "notes_on_the_results": {"warnings": ["The joined cell has next to no gap in r²SCAN, so the offsets depend on how the states there are filled.", "The joined cell has rearranged, moving an atom of S in VS₄ by 1.6 Å, and another search could end elsewhere.", "The crystals have begun to react or mix, and the values include that. These atoms have lost at least half of their shortest bonds to their own crystal, and are bonded to the other: 1 S of VS₄ (from S to Ba) and 1 S of VS₄ (from S to Ag)."]}, "run_times": ["structure search with the learned potential PET-MAD and D3 (140 atoms): 251 s on 16 vCPUs (AMD EPYC).", "r²SCAN+rVV10 potentials and edges of a bulk crystal in our DFT code, 2 runs (6 to 20 atoms): 6 to 10 s each on 16 vCPUs (AMD EPYC).", "HSE06 band edges of a bulk crystal in our DFT code, 2 runs (6 to 20 atoms): 11 to 15 s each on 16 vCPUs (AMD EPYC).", "r²SCAN+rVV10 relaxation of a slab in our DFT code, 3 runs (60 to 140 atoms): 99 to 377 s each on 16 vCPUs (Intel Xeon).", "r²SCAN+rVV10 single point of a slab in our DFT code, 3 runs (60 to 140 atoms): 65 to 113 s each on 16 vCPUs (AMD EPYC, Intel Xeon)."]}